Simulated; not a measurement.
{"material": "I4₁/amd ZrSiO₄(110) on P6₃/mmc BaAgSb(10-10)", "family": "junctions of semiconductors and insulators", "design": {"substrate": "BaAgSb", "film": "ZrSiO4", "fit": 1}, "method": "One abrupt interface between two stoichiometric slabs in vacuum, at 0 K, with the film strained to the substrate. Indices are on the axes of each space group's standard setting. Each crystal was relaxed beforehand in r²SCAN+rVV10 in VASP. The learned potential PET-MAD ranked its faces and endings, and with D3 chose the arrangement, and but for magnetic metals and some other magnets set the film's thinning and inner displacements and each slab's far face, which DFT holds as they are. r²SCAN+rVV10 in our DFT code (PAW, 480 eV, dipole correction) relaxed up to 6 Å on each side of the interface, and the same atoms of each slab alone, for up to three pairs of endings. The values are those of the pair with the highest work of separation less the cost of its two cuts, which is the potential's less what the bare slabs gain in DFT. Band edges are those of the unstrained bulk crystals in HSE06, plus any spin–orbit shift from r²SCAN in VASP, lined up by the atoms' potentials in each slab's middle, and followed to the interface along any field there.", "check_against_measurements": {"summary": "The valence offsets were compared with published measurements on 103 pairs, whatever face was measured, and the conduction offsets on 40, many of them derived from measured gaps. They were 0.91 and 0.93 eV off (root mean square). Half of the valence offsets were within 0.38 eV, but 19 missed by over 1 eV, and the worst by 3.9 eV. Sorted afterwards, those with a face that is said to be made neutral by a partly filled plane, or with a warning of a field, did no better than predicting no change, and those with a gap of over 6 eV were about 1.2 eV off. The work and the dipole are unchecked. About a fifth of the library was added after this comparison: most of its magnets, ordered alloys and semimetals, every crystal of over 24 atoms, and those with Pr, Nd or a noble gas.", "properties": {"valence offset": {"bar": "missed, with a mean error in a change of 0.92 eV, against a bar of 0.35 and 1.76 for predicting no change", "least_change_taken_as_resolved": "0.95 eV"}, "conduction offset": {"bar": "missed, with a mean error in a change of 0.70 eV, against a bar of 0.35 and 1.42 for predicting no change", "least_change_taken_as_resolved": "0.95 eV"}}}, "warnings": ["Nothing tests how far the two crystals would react in time, or whether this interface could be grown. Other faces, endings or oxygen contents can give very different values."], "substrate": {"formula": "BaAgSb", "space_group": "P6_3/mmc", "lattice_lengths_A": [4.844, 4.844, 9.208], "face": "(10-10)", "cells_in_the_ending": 1, "outer_planes_before_relaxing": "Ag, Sb at 1.4 Å, Ba₂ at 2.8 Å", "on_the_relaxed_bare_face": "each element's outermost atom lies at a depth of 0.0 Å for Ag, 1.0 Å for Sb and 2.5 Å for Ba", "hse06_gap_eV": 0.35, "r2scan_rvv10_gap_without_spin_orbit_coupling_eV": 0.26, "spin_orbit_coupling_included": true, "bare_ionisation_energy_eV": 3.44, "bare_electron_affinity_eV": 3.08}, "film": {"formula": "ZrSiO4", "space_group": "I4_1/amd", "lattice_lengths_A": [6.605, 6.605, 5.99], "face": "(110)", "cells_in_the_ending": 1, "outer_planes_before_relaxing": "O₂, ZrSi at 0.9 Å, O₂ at 1.7 Å, O₂ at 2.3 Å", "on_the_relaxed_bare_face": "each element's outermost atom lies at a depth of 0.0 Å for O, 0.8 Å for Si and 1.0 Å for Zr", "note": "The lattice lengths are the unstrained crystal's, and the bare levels the strained film's.", "hse06_gap_eV": 6.49, "r2scan_rvv10_gap_without_spin_orbit_coupling_eV": 5.27, "spin_orbit_coupling_included": true, "bare_ionisation_energy_eV": 9.2, "bare_electron_affinity_eV": 2.71}, "fit": "3 cells of ZrSiO₄(110) on 2 of BaAgSb(10-10), with [1-10] along [1-210], in 89.2 Å² and 216 atoms; the film is strained by +3.7% and +2.5% in the plane and −3.6% along its normal", "values": {"valence_offset_eV": -5.52, "conduction_offset_eV": 0.62, "work_of_separation_J_per_m2": 0.35, "shortest_distance_across_A": 2.31, "interface_dipole_eV": 0.24, "alignment": "straddling (type I), with the lower conduction edge in BaAgSb and the higher valence edge in BaAgSb"}, "standard_errors": {}, "definitions": {"valence_offset_eV": "The film's valence edge less the substrate's.", "conduction_offset_eV": "The film's conduction edge less the substrate's.", "work_of_separation_J_per_m2": "The energy to part the interface into two relaxed slabs, with the film still strained.", "shortest_distance_across_A": "The shortest distance between an atom of the substrate and one of the film.", "interface_dipole_eV": "How far joining raises the film's levels against the substrate's, from where a common vacuum level puts them."}, "search": ["the learned potential PET-MAD, with D3's dispersion, relaxed 32 placings, and has a work of separation of 0.56 J/m² for this one", "BaAgSb ends, before relaxing and in one cell of its face, in Ag, Sb at 1.4 Å, Ba₂ at 2.8 Å", "ZrSiO₄ ends, before relaxing and in one cell of its face, in O₂, ZrSi at 0.9 Å, O₂ at 1.7 Å, O₂ at 2.3 Å"], "other_endings": [], "bonding": "shortest distance across 2.31 Å (O–Ag, the film's atom first); contacts within 1.17 times their covalent radii and 0.7 Å of both atoms' shortest: O–Ag 2.2 per nm² at 2.31–2.32 Å, O–Ba 4.5 per nm² at 2.90–3.01 Å, Zr–Sb 2.2 per nm² at 3.16 Å, Zr–Ag 2.2 per nm² at 3.31 Å", "structure": {"cell_A": [[-9.688, 0.0, 0.0], [-4.844, -9.208, 0.0], [0.0, 0.0, 57.6]], "symbols": "Ag Sb Ba Ba Ag Sb Ag Sb Ba Ba Ag Sb Ag Sb Ba Ba Ag Sb Ag Sb Ba Ba Ag Sb Ag Sb Ba Ba Ag Sb Ag Sb Ba Ba Sb Ag Ag Sb Ba Ba Ag Sb Ag Sb Ba Ba Ag Sb Ag Sb Ba Ba Ag Sb Ag Sb Ba Ba Ag Sb Ag Sb Ba Ba Ag Sb Ag Sb Ba Ba Sb Ag O O Zr Si O O O O Zr Si O O O O Zr Si O O O O Zr Si O O O O Zr Si O O O O Zr Si O O O O Zr Si O O O O Zr Si O O O O Zr Si O O O O Zr Si O O O O Zr Si O O O O Zr Si O O O O Zr Si O O O O Zr Si O O O O Zr Si O O O O Zr Si O O O O Zr Si O O O O Zr Si O O O O Zr Si O O O O Zr Si O O O O Zr Si O O O O Zr Si O O O O Zr Si O O O O Zr Si O O", "substrate_atoms": 72, "positions_from_the_learned_potential_A": [[-7.26, -2.31, 6.66], [-9.69, -2.31, 7.72], [-2.42, -0.01, 9.21], [-7.26, -4.6, 9.21], [-4.84, -2.3, 10.52], [-4.84, -6.91, 10.46], [-7.26, -6.91, 11.94], [-7.27, -2.3, 11.92], [-4.84, 0.0, 13.33], [-9.69, -4.6, 13.33], [-7.27, -2.3, 14.73], [-7.27, -6.91, 14.73], [-9.69, -6.91, 16.12], [-9.69, -2.3, 16.12], [-2.42, 0.0, 17.52], [-7.27, -4.6, 17.52], [-4.84, -2.3, 18.92], [-4.84, -6.91, 18.92], [-7.27, -6.91, 20.32], [-7.27, -2.3, 20.32], [-4.84, 0.0, 21.72], [-9.69, -4.6, 21.72], [-7.27, -2.3, 23.12], [-7.27, -6.91, 23.12], [-9.69, -6.91, 24.51], [-9.69, -2.3, 24.51], [-2.42, 0.0, 25.91], [-7.27, -4.6, 25.91], [-4.83, -2.43, 27.36], [-4.84, -6.89, 27.19], [-7.12, -7.04, 28.57], [-7.27, -2.29, 28.8], [-9.76, -9.19, 29.82], [-9.63, -4.62, 29.81], [-7.16, -7.36, 31.25], [-9.68, -6.88, 32.11], [-2.42, -2.31, 6.66], [-4.84, -2.31, 7.72], [-7.26, -0.01, 9.21], [-2.42, -4.6, 9.21], [-9.69, -2.3, 10.52], [-9.69, -6.91, 10.46], [-12.11, -6.91, 11.94], [-2.42, -2.3, 11.92], [-9.69, 0.0, 13.33], [-4.84, -4.6, 13.33], [-2.42, -2.3, 14.73], [-12.11, -6.91, 14.73], [-4.84, -6.91, 16.12], [-4.84, -2.3, 16.12], [-7.27, 0.0, 17.52], [-12.11, -4.6, 17.52], [-9.69, -2.3, 18.92], [-9.69, -6.91, 18.92], [-12.11, -6.91, 20.32], [-2.42, -2.3, 20.32], [-9.69, 0.0, 21.72], [-4.84, -4.6, 21.72], [-2.42, -2.3, 23.12], [-12.11, -6.91, 23.12], [-4.84, -6.91, 24.51], [-4.84, -2.3, 24.51], [-7.27, 0.0, 25.91], [-12.11, -4.6, 25.91], [-9.7, -2.17, 27.35], [-9.69, -6.91, 27.29], [-12.24, -6.81, 28.57], [-2.42, -2.28, 28.8], [-9.7, -0.63, 31.12], [-4.81, -3.96, 31.12], [-12.21, -6.45, 31.24], [-4.84, -6.9, 32.59], [-4.26, -5.57, 50.94], [-10.24, -5.17, 50.94], [-9.68, -6.91, 49.92], [-9.68, -3.84, 50.16], [-5.85, -5.93, 49.23], [-8.66, -4.81, 49.22], [-6.35, -3.39, 48.6], [-8.16, -7.35, 48.6], [-7.25, -5.37, 47.78], [-12.1, -5.37, 47.76], [-8.12, -3.39, 46.92], [-6.38, -7.35, 46.92], [-8.81, -5.81, 46.36], [-5.7, -4.93, 46.36], [-9.67, -3.84, 45.52], [-9.68, -6.91, 45.52], [-10.56, -5.82, 44.68], [-3.95, -4.93, 44.68], [-6.37, -6.46, 44.1], [-8.14, -4.28, 44.1], [-12.1, -5.37, 43.27], [-7.25, -5.37, 43.27], [-8.14, -6.46, 42.43], [-6.37, -4.28, 42.43], [-3.95, -5.82, 41.85], [-10.56, -4.93, 41.85], [-4.83, -3.84, 41.01], [-9.68, -3.84, 41.01], [-5.72, -5.82, 40.18], [-8.79, -4.93, 40.18], [-6.37, -3.39, 39.6], [-8.14, -7.35, 39.6], [-7.25, -5.37, 38.76], [-12.1, -5.37, 38.76], [-8.14, -3.37, 37.9], [-6.4, -7.35, 37.87], [-8.78, -5.83, 37.32], [-5.66, -4.94, 37.3], [-9.72, -3.82, 36.54], [-9.68, -6.91, 36.48], [-10.55, -5.74, 35.7], [-3.85, -4.95, 35.62], [-6.16, -6.29, 34.92], [-8.08, -4.18, 35.24], [-7.26, -2.3, 34.51], [-7.28, -5.25, 34.26], [-8.29, -6.43, 33.85], [-6.74, -4.01, 33.27], [-9.1, -8.64, 50.94], [-5.4, -8.24, 50.94], [-9.68, -0.77, 49.92], [-4.83, -6.91, 50.16], [-10.69, -9.0, 49.23], [-13.51, -7.88, 49.22], [-11.19, -6.46, 48.6], [-8.16, -1.21, 48.6], [-12.1, -8.44, 47.78], [-7.25, -8.44, 47.76], [-12.97, -6.46, 46.92], [-6.38, -1.21, 46.92], [-13.65, -8.88, 46.36], [-10.55, -8.0, 46.36], [-4.83, -6.9, 45.52], [-9.68, -0.77, 45.52], [-5.72, -8.88, 44.68], [-8.79, -8.0, 44.68], [-6.37, -0.33, 44.1], [-12.98, -7.35, 44.1], [-7.25, -8.44, 43.27], [-12.1, -8.44, 43.27], [-8.14, -0.32, 42.43], [-11.21, -7.35, 42.43], [-8.79, -8.89, 41.85], [-5.72, -8.0, 41.85], [-9.67, -6.9, 41.01], [-4.83, -6.91, 41.01], [-10.56, -8.88, 40.18], [-13.63, -8.0, 40.18], [-11.21, -6.46, 39.6], [-8.14, -1.21, 39.6], [-12.1, -8.44, 38.76], [-7.25, -8.44, 38.76], [-12.96, -6.46, 37.87], [-6.37, -1.23, 37.9], [-13.69, -8.87, 37.3], [-10.58, -7.99, 37.31], [-4.83, -6.91, 36.5], [-9.76, -0.73, 36.48], [-5.81, -8.86, 35.62], [-8.8, -8.07, 35.7], [-6.43, -0.43, 35.24], [-13.2, -7.52, 34.92], [-12.04, -5.4, 34.28], [-12.08, -8.56, 34.25], [-7.78, -0.59, 33.27], [-11.07, -7.39, 33.85], [-9.1, -2.5, 50.94], [-5.4, -2.1, 50.94], [-4.83, -3.84, 49.92], [-4.83, -0.77, 50.16], [-10.69, -2.86, 49.23], [-3.82, -1.74, 49.22], [-1.5, -0.32, 48.6], [-3.32, -4.28, 48.6], [-2.41, -2.3, 47.78], [-7.25, -2.3, 47.76], [-3.28, -0.32, 46.92], [-11.23, -4.28, 46.92], [-3.96, -2.74, 46.36], [-10.55, -1.86, 46.36], [-4.83, -0.77, 45.52], [-4.83, -3.84, 45.52], [-5.72, -2.75, 44.68], [-8.79, -1.86, 44.68], [-11.21, -3.39, 44.1], [-3.29, -1.21, 44.1], [-7.25, -2.3, 43.27], [-2.41, -2.3, 43.27], [-3.29, -3.39, 42.43], [-1.53, -1.21, 42.43], [-8.79, -2.75, 41.85], [-5.72, -1.86, 41.85], [-9.67, -0.77, 41.01], [-4.83, -0.77, 41.01], [-10.56, -2.75, 40.18], [-3.95, -1.86, 40.18], [-1.52, -0.33, 39.6], [-3.29, -4.28, 39.6], [-2.41, -2.3, 38.76], [-7.25, -2.3, 38.76], [-3.28, -0.33, 37.91], [-11.23, -4.27, 37.91], [-3.9, -2.75, 37.29], [-10.61, -1.85, 37.29], [-4.78, -0.78, 36.54], [-4.75, -3.87, 36.48], [-5.61, -2.8, 35.59], [-8.9, -1.81, 35.59], [-11.15, -3.39, 34.92], [-3.36, -1.21, 34.92], [-7.31, -8.41, 34.28], [-2.41, -2.3, 34.06], [-3.2, -3.48, 33.24], [-1.62, -1.12, 33.25]], "relaxed_positions_A": [[-7.26, -2.31, 6.66], [-9.69, -2.31, 7.72], [-2.42, -0.01, 9.21], [-7.26, -4.6, 9.21], [-4.84, -2.3, 10.52], [-4.84, -6.91, 10.46], [-7.26, -6.91, 11.94], [-7.27, -2.3, 11.92], [-4.84, 0.0, 13.33], [-9.69, -4.6, 13.33], [-7.27, -2.3, 14.73], [-7.27, -6.91, 14.73], [-9.69, -6.91, 16.12], [-9.69, -2.3, 16.12], [-2.42, 0.0, 17.52], [-7.27, -4.6, 17.52], [-4.84, -2.3, 18.92], [-4.84, -6.91, 18.92], [-7.27, -6.91, 20.32], [-7.27, -2.3, 20.32], [-4.84, 0.0, 21.72], [-9.69, -4.6, 21.72], [-7.27, -2.3, 23.12], [-7.27, -6.91, 23.12], [-9.69, -6.91, 24.51], [-9.69, -2.3, 24.51], [-2.42, 0.0, 25.91], [-7.27, -4.6, 25.91], [-4.83, -2.41, 27.35], [-4.84, -6.91, 27.25], [-7.18, -7.03, 28.56], [-7.26, -2.3, 28.82], [-9.75, -9.19, 29.82], [-9.63, -4.61, 29.81], [-7.15, -7.34, 31.26], [-9.68, -6.88, 32.1], [-2.42, -2.31, 6.66], [-4.84, -2.31, 7.72], [-7.26, -0.01, 9.21], [-2.42, -4.6, 9.21], [-9.69, -2.3, 10.52], [-9.69, -6.91, 10.46], [-12.11, -6.91, 11.94], [-2.42, -2.3, 11.92], [-9.69, 0.0, 13.33], [-4.84, -4.6, 13.33], [-2.42, -2.3, 14.73], [-12.11, -6.91, 14.73], [-4.84, -6.91, 16.12], [-4.84, -2.3, 16.12], [-7.27, 0.0, 17.52], [-12.11, -4.6, 17.52], [-9.69, -2.3, 18.92], [-9.69, -6.91, 18.92], [-12.11, -6.91, 20.32], [-2.42, -2.3, 20.32], [-9.69, 0.0, 21.72], [-4.84, -4.6, 21.72], [-2.42, -2.3, 23.12], [-12.11, -6.91, 23.12], [-4.84, -6.91, 24.51], [-4.84, -2.3, 24.51], [-7.27, 0.0, 25.91], [-12.11, -4.6, 25.91], [-9.7, -2.19, 27.35], [-9.69, -6.91, 27.29], [-12.19, -6.79, 28.55], [-2.42, -2.3, 28.81], [-9.67, -0.54, 30.9], [-4.85, -4.06, 30.9], [-12.22, -6.47, 31.26], [-4.84, -6.9, 32.63], [-4.26, -5.57, 50.88], [-10.25, -5.17, 50.88], [-9.68, -6.91, 49.87], [-9.68, -3.84, 50.1], [-5.85, -5.93, 49.17], [-8.67, -4.81, 49.17], [-6.35, -3.39, 48.54], [-8.16, -7.35, 48.54], [-7.26, -5.37, 47.72], [-12.1, -5.37, 47.7], [-8.13, -3.39, 46.86], [-6.39, -7.35, 46.86], [-8.81, -5.81, 46.31], [-5.7, -4.93, 46.31], [-9.68, -3.84, 45.46], [-9.68, -6.91, 45.46], [-10.56, -5.82, 44.62], [-3.95, -4.93, 44.62], [-6.37, -6.47, 44.05], [-8.14, -4.28, 44.05], [-12.1, -5.37, 43.21], [-7.26, -5.37, 43.21], [-8.14, -6.46, 42.37], [-6.37, -4.28, 42.37], [-3.95, -5.82, 41.8], [-10.56, -4.93, 41.8], [-4.83, -3.84, 40.96], [-9.68, -3.84, 40.96], [-5.72, -5.82, 40.12], [-8.79, -4.93, 40.12], [-6.37, -3.4, 39.54], [-8.14, -7.35, 39.55], [-7.26, -5.37, 38.71], [-12.1, -5.37, 38.71], [-8.15, -3.39, 37.88], [-6.39, -7.35, 37.85], [-8.76, -5.85, 37.28], [-5.67, -4.92, 37.3], [-9.72, -3.81, 36.47], [-9.68, -6.91, 36.42], [-10.54, -5.71, 35.67], [-3.86, -4.95, 35.61], [-6.14, -6.27, 34.94], [-8.09, -4.17, 35.19], [-7.26, -2.3, 34.41], [-7.27, -5.26, 34.24], [-8.28, -6.44, 33.88], [-6.71, -4.03, 33.26], [-9.1, -8.64, 50.88], [-5.4, -8.24, 50.88], [-9.68, -0.77, 49.87], [-4.83, -6.91, 50.1], [-10.7, -9.0, 49.17], [-13.51, -7.88, 49.17], [-11.2, -6.46, 48.54], [-8.16, -1.21, 48.54], [-12.1, -8.44, 47.72], [-7.26, -8.44, 47.7], [-12.97, -6.46, 46.86], [-6.39, -1.22, 46.86], [-13.65, -8.88, 46.31], [-10.55, -8.0, 46.31], [-4.83, -6.91, 45.46], [-9.68, -0.77, 45.46], [-5.72, -8.89, 44.62], [-8.79, -8.0, 44.62], [-6.37, -0.33, 44.05], [-12.99, -7.35, 44.05], [-7.26, -8.44, 43.21], [-12.1, -8.44, 43.21], [-8.14, -0.32, 42.37], [-11.22, -7.35, 42.37], [-8.8, -8.89, 41.8], [-5.72, -8.0, 41.8], [-9.68, -6.91, 40.96], [-4.84, -6.91, 40.96], [-10.56, -8.89, 40.12], [-13.64, -8.0, 40.12], [-11.21, -6.47, 39.54], [-8.14, -1.21, 39.55], [-12.1, -8.44, 38.71], [-7.26, -8.44, 38.71], [-12.97, -6.47, 37.86], [-6.36, -1.22, 37.88], [-13.69, -8.89, 37.3], [-10.6, -7.97, 37.28], [-4.83, -6.91, 36.45], [-9.75, -0.74, 36.45], [-5.81, -8.86, 35.61], [-8.82, -8.11, 35.67], [-6.42, -0.44, 35.19], [-13.22, -7.55, 34.94], [-12.05, -5.38, 34.22], [-12.09, -8.55, 34.24], [-7.8, -0.58, 33.26], [-11.07, -7.37, 33.88], [-9.1, -2.5, 50.88], [-5.4, -2.11, 50.88], [-4.84, -3.84, 49.87], [-4.83, -0.77, 50.1], [-10.7, -2.86, 49.17], [-3.82, -1.75, 49.17], [-1.51, -0.32, 48.54], [-3.32, -4.28, 48.54], [-2.41, -2.3, 47.72], [-7.26, -2.3, 47.7], [-3.28, -0.32, 46.86], [-11.23, -4.28, 46.86], [-3.97, -2.74, 46.31], [-10.55, -1.86, 46.31], [-4.83, -0.77, 45.46], [-4.84, -3.84, 45.46], [-5.72, -2.75, 44.62], [-8.79, -1.86, 44.62], [-11.21, -3.4, 44.05], [-3.3, -1.21, 44.05], [-7.26, -2.3, 43.21], [-2.41, -2.3, 43.21], [-3.3, -3.39, 42.37], [-1.53, -1.21, 42.37], [-8.8, -2.75, 41.8], [-5.72, -1.86, 41.8], [-9.68, -0.77, 40.96], [-4.84, -0.77, 40.96], [-10.56, -2.75, 40.12], [-3.95, -1.86, 40.12], [-1.53, -0.33, 39.54], [-3.3, -4.28, 39.55], [-2.41, -2.3, 38.71], [-7.26, -2.3, 38.71], [-3.29, -0.34, 37.88], [-11.22, -4.27, 37.88], [-3.9, -2.76, 37.27], [-10.61, -1.85, 37.27], [-4.79, -0.79, 36.47], [-4.76, -3.87, 36.45], [-5.63, -2.78, 35.59], [-8.88, -1.82, 35.59], [-11.13, -3.37, 34.88], [-3.39, -1.24, 34.88], [-7.31, -8.44, 34.22], [-2.41, -2.3, 34.0], [-3.18, -3.52, 33.21], [-1.65, -1.09, 33.21]], "largest_force_eV_per_A": 0.039}, "run_times": ["structure search with the learned potential PET-MAD and D3 (216 atoms): 1,060 s on 16 vCPUs (AMD EPYC).", "r²SCAN+rVV10 potentials and edges of a bulk crystal in our DFT code, 2 runs (6 to 12 atoms): 5 to 6 s each on 16 vCPUs (AMD EPYC).", "HSE06 band edges of a bulk crystal in our DFT code, 2 runs (6 to 12 atoms): 9 to 11 s each on 16 vCPUs (AMD EPYC).", "r²SCAN+rVV10 relaxation of a slab in our DFT code, 3 runs (72 to 216 atoms): 79 to 923 s each on 16 vCPUs (AMD EPYC, Intel Xeon).", "r²SCAN+rVV10 single point of a slab in our DFT code, 3 runs (72 to 216 atoms): 55 to 318 s each on 16 vCPUs (AMD EPYC, Intel Xeon)."]}